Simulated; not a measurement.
{"material": "Pm-3m Rb₃AuO(110) on P-1 HfZrO₄(001) [baddeleyite (001)]", "family": "junctions of semiconductors and insulators", "design": {"substrate": "HfZrO4", "film": "Rb3AuO", "fit": 1}, "method": "One abrupt interface between two stoichiometric slabs in vacuum, at 0 K, with the film strained to the substrate. Indices are on the axes of each space group's standard setting. Each crystal was relaxed beforehand in r²SCAN+rVV10 in VASP. The learned potential PET-MAD ranked its faces and endings, and with D3 chose the arrangement, and but for magnetic metals and some other magnets set the film's thinning and inner displacements and each slab's far face, which DFT holds as they are. r²SCAN+rVV10 in our DFT code (PAW, 480 eV, dipole correction) relaxed up to 6 Å on each side of the interface, and the same atoms of each slab alone, for up to three pairs of endings. The values are those of the pair with the highest work of separation less the cost of its two cuts, which is the potential's less what the bare slabs gain in DFT. Band edges are those of the unstrained bulk crystals in HSE06, plus any spin–orbit shift from r²SCAN in VASP, lined up by the atoms' potentials in each slab's middle, and followed to the interface along any field there.", "check_against_measurements": {"summary": "The valence offsets were compared with published measurements on 103 pairs, whatever face was measured, and the conduction offsets on 40, many of them derived from measured gaps. They were 0.91 and 0.93 eV off (root mean square). Half of the valence offsets were within 0.38 eV, but 19 missed by over 1 eV, and the worst by 3.9 eV. Sorted afterwards, those with a face that is said to be made neutral by a partly filled plane, or with a warning of a field, did no better than predicting no change, and those with a gap of over 6 eV were about 1.2 eV off. The work and the dipole are unchecked. About a fifth of the library was added after this comparison: most of its magnets, ordered alloys and semimetals, every crystal of over 24 atoms, and those with Pr, Nd or a noble gas.", "properties": {"valence offset": {"bar": "missed, with a mean error in a change of 0.92 eV, against a bar of 0.35 and 1.76 for predicting no change", "least_change_taken_as_resolved": "0.95 eV"}, "conduction offset": {"bar": "missed, with a mean error in a change of 0.70 eV, against a bar of 0.35 and 1.42 for predicting no change", "least_change_taken_as_resolved": "0.95 eV"}}}, "warnings": ["HfZrO₄ is a small ordered cell, which stands for a crystal whose mixed atoms are usually disordered. Its gap and band edges may differ from a random one's by a few tenths of an eV.", "Nothing tests how far the two crystals would react in time, or whether this interface could be grown. Other faces, endings or oxygen contents can give very different values."], "caution": "Some of these results are doubtful; see the notes after them.", "substrate": {"formula": "HfZrO4", "space_group": "P-1", "lattice_lengths_A": [5.118, 5.194, 5.295], "face": "(001)", "cells_in_the_ending": 1, "outer_planes_before_relaxing": "O, ZrO at 0.8 Å, HfO at 1.6 Å, O₂ at 2.5 Å (the cut goes through a plane of O₂, and leaves it partly filled, with O)", "on_the_relaxed_bare_face": "each element's outermost atom lies at a depth of 0.0 Å for O, 0.9 Å for Zr and 1.2 Å for Hf", "hse06_gap_eV": 5.37, "r2scan_rvv10_gap_without_spin_orbit_coupling_eV": 4.29, "spin_orbit_coupling_included": true, "bare_ionisation_energy_eV": 8.3, "bare_electron_affinity_eV": 2.93}, "film": {"formula": "Rb3AuO", "space_group": "Pm-3m", "lattice_lengths_A": [5.462, 5.462, 5.462], "face": "(110)", "cells_in_the_ending": 1, "outer_planes_before_relaxing": "Rb, RbAuO at 1.9 Å (the cut goes through a plane of Rb₂, and leaves it partly filled, with Rb)", "on_the_relaxed_bare_face": "each element's outermost atom lies at a depth of 0.0 Å for Rb, 1.4 Å for O and 1.8 Å for Au", "note": "The lattice lengths are the unstrained crystal's, and the bare levels the strained film's.", "hse06_gap_eV": 0.97, "r2scan_rvv10_gap_without_spin_orbit_coupling_eV": 0.21, "spin_orbit_coupling_included": true, "bare_ionisation_energy_eV": 1.99, "bare_electron_affinity_eV": 1.02}, "fit": "2 cells of Rb₃AuO(110) on 3 of HfZrO₄(001), with [001] along [010], in 79.7 Å² and 204 atoms; the film is strained by −0.6% and −4.9% in the plane and +1.7% along its normal", "values": {"valence_offset_eV": 3.04, "conduction_offset_eV": -1.35, "work_of_separation_J_per_m2": 1.32, "shortest_distance_across_A": 1.87, "interface_dipole_eV": -3.26, "alignment": "straddling (type I), with the lower conduction edge in Rb₃AuO and the higher valence edge in Rb₃AuO"}, "standard_errors": {}, "definitions": {"valence_offset_eV": "The film's valence edge less the substrate's.", "conduction_offset_eV": "The film's conduction edge less the substrate's.", "work_of_separation_J_per_m2": "The energy to part the interface into two relaxed slabs, with the film still strained.", "shortest_distance_across_A": "The shortest distance between an atom of the substrate and one of the film.", "interface_dipole_eV": "How far joining raises the film's levels against the substrate's, from where a common vacuum level puts them."}, "search": ["the learned potential PET-MAD, with D3's dispersion, relaxed 32 placings of 2 pairs of endings, and has a work of separation of 0.56 J/m² for this one", "HfZrO₄ ends, before relaxing and in one cell of its face, in O, ZrO at 0.8 Å, HfO at 1.6 Å, O₂ at 2.5 Å (the cut goes through a plane of O₂, and leaves it partly filled, with O)", "Rb₃AuO ends, before relaxing and in one cell of its face, in Rb, RbAuO at 1.9 Å (the cut goes through a plane of Rb₂, and leaves it partly filled, with Rb)", "HfZrO₄'s indices are on its ordered cell's axes, and its (001) is the (001) face of its parent baddeleyite"], "other_endings": ["in the same DFT with HfZrO₄ ending in O, HfO at 0.8 Å, ZrO at 1.5 Å, O₂ at 2.5 Å (the cut goes through a plane of O₂, and leaves it partly filled, with O), which ranks 1.04 J/m² behind: valence offset +4.45 eV, conduction offset +0.05 eV, dipole −1.92 eV and work of separation 0.34 J/m², with a bare ionisation energy of 8.36 eV for HfZrO₄ and Rb–O nearest across (its joined cell's furthest atom, of Rb, moved 1.10 Å; less sure, for a field in a slab and charge in r²SCAN's own bands)"], "bonding": "shortest distance across 1.87 Å (O–Zr, the film's atom first); contacts within 1.17 times their covalent radii and 0.7 Å of both atoms' shortest: O–Zr 1.3 per nm² at 1.87 Å, Rb–O 8.8 per nm² at 2.60–3.26 Å", "structure": {"cell_A": [[0.012, 5.194, 0.0], [-15.355, 0.0, 0.0], [0.0, 0.0, 60.48]], "symbols": "O O Zr Hf O O O O Hf Zr O O O O Zr Hf O O O O Hf Zr O O O O Zr Hf O O O O Hf Zr O O O O Zr Hf O O O O Hf Zr O O O O Zr Hf O O O O Hf Zr O O O O Zr Hf O O O O Hf Zr O O O O Zr Hf O O O O Hf Zr O O O O Zr Hf O O O O Hf Zr O O O O Zr Hf O O O O Hf Zr O O O O Zr Hf O O O O Hf Zr O O O O Zr Hf O O O O Hf Zr O O O O Zr Hf O O O O Hf Zr O O Rb Rb Au O Rb Rb Rb Au O Rb Rb Rb Au O Rb Rb Rb Au O Rb Rb Rb Au O Rb Rb Rb Au O Rb Rb Rb Au O Rb Rb Rb Au O Rb Rb Rb Au O Rb Rb Rb Au O Rb Rb Rb Au O Rb Rb Rb Au O Rb", "substrate_atoms": 144, "positions_from_the_learned_potential_A": [[-7.43, 3.72, 7.6], [-5.13, 1.07, 7.95], [-8.67, 5.01, 8.5], [-6.3, 2.48, 8.78], [-9.88, 3.68, 9.26], [-7.87, 1.36, 9.67], [-7.49, 4.0, 10.17], [-5.55, 1.72, 10.71], [-8.97, 2.86, 11.08], [-6.73, 0.26, 11.47], [-10.17, 4.31, 11.83], [-8.32, 1.36, 12.42], [-7.84, 3.86, 12.73], [-6.02, 0.89, 13.42], [-9.4, 5.0, 13.7], [-7.19, 2.41, 14.12], [-5.46, 3.48, 14.4], [-8.75, 1.3, 15.1], [-8.26, 3.94, 15.32], [-6.43, 1.76, 16.02], [-9.82, 2.83, 16.3], [-7.61, 0.24, 16.73], [-5.87, 4.34, 17.0], [-9.19, 1.37, 17.72], [-8.68, 3.86, 17.93], [-6.88, 0.88, 18.64], [-5.14, 4.99, 18.92], [-8.05, 2.4, 19.35], [-6.32, 3.47, 19.62], [-9.62, 1.28, 20.33], [-9.12, 3.93, 20.54], [-7.29, 1.75, 21.25], [-5.57, 2.82, 21.52], [-8.47, 0.23, 21.95], [-6.73, 4.33, 22.23], [-10.04, 1.36, 22.95], [-9.55, 3.86, 23.26], [-7.7, 0.92, 23.84], [-6.03, 4.97, 24.16], [-8.91, 2.36, 24.56], [-7.22, 3.51, 24.97], [-5.27, 1.24, 25.48], [-9.98, 3.85, 26.05], [-7.98, 1.52, 26.41], [-6.44, 2.73, 26.82], [-9.18, 0.19, 27.17], [-7.57, 4.11, 27.78], [-5.33, 1.47, 28.06], [-2.31, 3.72, 7.6], [-0.01, 1.07, 7.95], [-3.55, 5.01, 8.5], [-1.18, 2.48, 8.78], [-4.76, 3.68, 9.26], [-2.76, 1.36, 9.67], [-2.37, 4.0, 10.17], [-0.43, 1.72, 10.71], [-3.85, 2.86, 11.08], [-1.61, 0.26, 11.47], [-5.05, 4.31, 11.83], [-3.2, 1.36, 12.42], [-2.72, 3.86, 12.73], [-0.9, 0.89, 13.42], [-4.28, 5.0, 13.7], [-2.07, 2.41, 14.12], [-0.34, 3.48, 14.4], [-3.63, 1.3, 15.1], [-3.14, 3.94, 15.32], [-1.31, 1.76, 16.02], [-4.7, 2.83, 16.3], [-2.49, 0.24, 16.73], [-0.75, 4.34, 17.0], [-4.07, 1.37, 17.72], [-3.56, 3.86, 17.93], [-1.76, 0.88, 18.64], [-0.02, 4.99, 18.92], [-2.93, 2.4, 19.35], [-1.21, 3.47, 19.62], [-4.5, 1.28, 20.33], [-4.0, 3.93, 20.54], [-2.18, 1.75, 21.25], [-0.45, 2.82, 21.52], [-3.36, 0.23, 21.95], [-1.62, 4.33, 22.23], [-4.91, 1.36, 22.94], [-4.43, 3.87, 23.23], [-2.58, 0.93, 23.83], [-0.9, 4.98, 24.16], [-3.78, 2.38, 24.53], [-2.09, 3.53, 24.95], [-0.15, 1.24, 25.51], [-4.87, 3.87, 25.98], [-2.87, 1.57, 26.38], [-1.34, 2.78, 26.83], [-4.06, 0.22, 27.09], [-2.5, 4.18, 27.71], [-0.21, 1.56, 28.07], [-12.54, 3.72, 7.6], [-10.25, 1.07, 7.95], [-13.79, 5.01, 8.5], [-11.42, 2.48, 8.78], [-15.0, 3.68, 9.26], [-12.99, 1.36, 9.67], [-12.6, 4.0, 10.17], [-10.67, 1.72, 10.71], [-14.09, 2.86, 11.08], [-11.85, 0.26, 11.47], [-15.29, 4.31, 11.83], [-13.44, 1.36, 12.42], [-12.96, 3.86, 12.73], [-11.14, 0.89, 13.42], [-14.52, 5.0, 13.7], [-12.31, 2.41, 14.12], [-10.58, 3.48, 14.4], [-13.87, 1.3, 15.1], [-13.38, 3.94, 15.32], [-11.55, 1.76, 16.02], [-14.94, 2.83, 16.3], [-12.73, 0.24, 16.73], [-10.99, 4.34, 17.0], [-14.31, 1.37, 17.72], [-13.8, 3.86, 17.93], [-12.0, 0.88, 18.64], [-10.26, 4.99, 18.92], [-13.17, 2.4, 19.35], [-11.44, 3.47, 19.62], [-14.73, 1.28, 20.33], [-14.24, 3.93, 20.54], [-12.41, 1.75, 21.25], [-10.68, 2.82, 21.52], [-13.59, 0.23, 21.95], [-11.85, 4.33, 22.23], [-15.14, 1.36, 22.94], [-14.66, 3.87, 23.24], [-12.82, 0.91, 23.85], [-11.15, 4.97, 24.17], [-14.02, 2.37, 24.56], [-12.31, 3.48, 24.98], [-10.38, 1.22, 25.53], [-15.11, 3.88, 25.99], [-13.11, 1.53, 26.43], [-11.57, 2.73, 26.86], [-14.36, 0.23, 27.15], [-12.74, 4.14, 27.74], [-10.44, 1.45, 28.11], [-1.48, 5.0, 52.88], [-4.36, 2.4, 51.86], [-0.17, 2.41, 51.05], [-3.6, 4.99, 51.5], [-13.38, 5.0, 49.54], [-2.03, 5.0, 49.25], [-15.27, 2.4, 47.46], [-3.76, 2.4, 47.46], [-15.27, 5.0, 47.46], [-1.83, 5.0, 45.5], [-13.35, 5.0, 45.5], [-3.76, 2.4, 43.54], [-15.27, 2.4, 43.54], [-3.75, 5.0, 43.54], [-13.35, 5.0, 41.57], [-1.83, 5.0, 41.57], [-15.27, 2.4, 39.61], [-3.76, 2.4, 39.61], [-15.27, 5.0, 39.61], [-1.83, 5.0, 37.64], [-13.35, 5.0, 37.64], [-3.76, 2.4, 35.68], [-15.27, 2.4, 35.68], [-3.75, 5.0, 35.68], [-13.54, 5.01, 33.83], [-1.83, 4.97, 33.36], [-0.12, 2.38, 30.86], [-3.94, 2.35, 32.16], [-14.83, 4.98, 31.49], [-12.33, 5.03, 30.41], [-9.16, 5.0, 52.88], [-12.04, 2.4, 51.86], [-7.84, 2.41, 51.05], [-11.27, 4.99, 51.5], [-5.7, 5.0, 49.54], [-9.71, 5.0, 49.25], [-7.6, 2.4, 47.46], [-11.44, 2.4, 47.46], [-7.59, 5.0, 47.46], [-9.51, 5.0, 45.5], [-5.67, 5.0, 45.5], [-11.44, 2.4, 43.54], [-7.6, 2.4, 43.54], [-11.43, 5.0, 43.54], [-5.67, 5.0, 41.57], [-9.51, 5.0, 41.57], [-7.6, 2.4, 39.61], [-11.44, 2.4, 39.61], [-7.59, 5.0, 39.61], [-9.51, 5.0, 37.64], [-5.67, 5.0, 37.64], [-11.44, 2.4, 35.68], [-7.6, 2.4, 35.68], [-11.43, 5.0, 35.68], [-5.87, 5.02, 33.75], [-9.52, 5.01, 33.64], [-8.42, 2.41, 30.81], [-11.61, 2.43, 32.34], [-7.74, 5.02, 31.62], [-5.66, 4.78, 30.24]], "relaxed_positions_A": [[-7.43, 3.72, 7.6], [-5.13, 1.07, 7.95], [-8.67, 5.01, 8.5], [-6.3, 2.48, 8.78], [-9.88, 3.68, 9.26], [-7.87, 1.36, 9.67], [-7.49, 4.0, 10.17], [-5.55, 1.72, 10.71], [-8.97, 2.86, 11.08], [-6.73, 0.26, 11.47], [-10.17, 4.31, 11.83], [-8.32, 1.36, 12.42], [-7.84, 3.86, 12.73], [-6.02, 0.89, 13.42], [-9.4, 5.0, 13.7], [-7.19, 2.41, 14.12], [-5.46, 3.48, 14.4], [-8.75, 1.3, 15.1], [-8.26, 3.94, 15.32], [-6.43, 1.76, 16.02], [-9.82, 2.83, 16.3], [-7.61, 0.24, 16.73], [-5.87, 4.34, 17.0], [-9.19, 1.37, 17.72], [-8.68, 3.86, 17.93], [-6.88, 0.88, 18.64], [-5.14, 4.99, 18.92], [-8.05, 2.4, 19.35], [-6.32, 3.47, 19.62], [-9.62, 1.28, 20.33], [-9.12, 3.93, 20.54], [-7.29, 1.75, 21.25], [-5.57, 2.82, 21.52], [-8.47, 0.23, 21.95], [-6.73, 4.33, 22.23], [-10.05, 1.33, 22.93], [-9.55, 3.81, 23.15], [-7.7, 0.84, 23.8], [-6.03, 4.94, 24.17], [-8.89, 2.29, 24.54], [-7.18, 3.4, 24.87], [-5.28, 1.24, 25.44], [-9.85, 3.73, 25.71], [-8.01, 1.41, 26.38], [-6.51, 2.63, 26.77], [-9.29, -0.09, 27.21], [-7.59, 3.99, 27.78], [-5.4, 1.45, 28.07], [-2.31, 3.72, 7.6], [-0.01, 1.07, 7.95], [-3.55, 5.01, 8.5], [-1.18, 2.48, 8.78], [-4.76, 3.68, 9.26], [-2.76, 1.36, 9.67], [-2.37, 4.0, 10.17], [-0.43, 1.72, 10.71], [-3.85, 2.86, 11.08], [-1.61, 0.26, 11.47], [-5.05, 4.31, 11.83], [-3.2, 1.36, 12.42], [-2.72, 3.86, 12.73], [-0.9, 0.89, 13.42], [-4.28, 5.0, 13.7], [-2.07, 2.41, 14.12], [-0.34, 3.48, 14.4], [-3.63, 1.3, 15.1], [-3.14, 3.94, 15.32], [-1.31, 1.76, 16.02], [-4.7, 2.83, 16.3], [-2.49, 0.24, 16.73], [-0.75, 4.34, 17.0], [-4.07, 1.37, 17.72], [-3.56, 3.86, 17.93], [-1.76, 0.88, 18.64], [-0.02, 4.99, 18.92], [-2.93, 2.4, 19.35], [-1.21, 3.47, 19.62], [-4.5, 1.28, 20.33], [-4.0, 3.93, 20.54], [-2.18, 1.75, 21.25], [-0.45, 2.82, 21.52], [-3.36, 0.23, 21.95], [-1.62, 4.33, 22.23], [-4.92, 1.37, 22.91], [-4.44, 3.89, 23.19], [-2.56, 1.0, 23.8], [-0.85, 5.09, 24.18], [-3.79, 2.41, 24.52], [-2.2, 3.7, 24.89], [-0.26, 1.5, 25.47], [-4.92, 3.89, 25.95], [-2.96, 1.72, 26.37], [-1.47, 3.02, 26.76], [-4.12, 0.29, 27.06], [-2.55, 4.38, 27.75], [-0.57, 1.92, 28.13], [-12.54, 3.72, 7.6], [-10.25, 1.07, 7.95], [-13.79, 5.01, 8.5], [-11.42, 2.48, 8.78], [-15.0, 3.68, 9.26], [-12.99, 1.36, 9.67], [-12.6, 4.0, 10.17], [-10.67, 1.72, 10.71], [-14.09, 2.86, 11.08], [-11.85, 0.26, 11.47], [-15.29, 4.31, 11.83], [-13.44, 1.36, 12.42], [-12.96, 3.86, 12.73], [-11.14, 0.89, 13.42], [-14.52, 5.0, 13.7], [-12.31, 2.41, 14.12], [-10.58, 3.48, 14.4], [-13.87, 1.3, 15.1], [-13.38, 3.94, 15.32], [-11.55, 1.76, 16.02], [-14.94, 2.83, 16.3], [-12.73, 0.24, 16.73], [-10.99, 4.34, 17.0], [-14.31, 1.37, 17.72], [-13.8, 3.86, 17.93], [-12.0, 0.88, 18.64], [-10.26, 4.99, 18.92], [-13.17, 2.4, 19.35], [-11.44, 3.47, 19.62], [-14.73, 1.28, 20.33], [-14.24, 3.93, 20.54], [-12.41, 1.75, 21.25], [-10.68, 2.82, 21.52], [-13.59, 0.23, 21.95], [-11.85, 4.33, 22.23], [-15.13, 1.36, 22.91], [-14.65, 3.87, 23.27], [-12.83, 0.94, 23.91], [-11.13, 4.9, 24.17], [-13.97, 2.43, 24.66], [-12.33, 3.56, 25.09], [-10.4, 1.11, 25.52], [-15.21, 4.15, 26.02], [-13.18, 1.74, 26.71], [-11.28, 2.55, 26.84], [-14.67, 0.54, 27.41], [-10.85, 4.04, 28.03], [-10.25, 1.41, 28.13], [-2.01, 5.21, 52.82], [-4.89, 2.61, 51.8], [-0.69, 2.62, 50.99], [-4.13, 5.2, 51.45], [-13.91, 5.21, 49.48], [-2.56, 5.2, 49.19], [-15.8, 2.61, 47.41], [-4.29, 2.61, 47.41], [-15.8, 5.21, 47.41], [-2.36, 5.21, 45.45], [-13.88, 5.21, 45.45], [-4.29, 2.61, 43.48], [-15.8, 2.61, 43.48], [-4.28, 5.21, 43.48], [-13.88, 5.21, 41.52], [-2.36, 5.21, 41.52], [-15.8, 2.61, 39.55], [-4.29, 2.61, 39.55], [-15.8, 5.21, 39.55], [-2.36, 5.21, 37.59], [-13.88, 5.21, 37.59], [-4.29, 2.61, 35.62], [-15.8, 2.61, 35.62], [-4.28, 5.21, 35.62], [-13.83, 5.24, 33.87], [-2.49, 5.17, 33.74], [-0.07, 3.0, 30.45], [-3.98, 2.55, 32.08], [-14.18, 4.92, 29.02], [-11.72, 5.33, 30.12], [-9.69, 5.21, 52.82], [-12.57, 2.61, 51.8], [-8.37, 2.62, 50.99], [-11.8, 5.2, 51.45], [-6.23, 5.21, 49.48], [-10.24, 5.2, 49.19], [-8.13, 2.61, 47.41], [-11.96, 2.61, 47.41], [-8.12, 5.21, 47.41], [-10.04, 5.21, 45.45], [-6.2, 5.21, 45.45], [-11.96, 2.61, 43.48], [-8.13, 2.61, 43.48], [-11.96, 5.21, 43.48], [-6.2, 5.21, 41.52], [-10.04, 5.21, 41.52], [-8.13, 2.61, 39.55], [-11.96, 2.61, 39.55], [-8.12, 5.21, 39.55], [-10.04, 5.21, 37.59], [-6.2, 5.21, 37.59], [-11.96, 2.61, 35.62], [-8.13, 2.61, 35.62], [-11.96, 5.21, 35.62], [-6.34, 5.26, 33.58], [-9.89, 5.16, 33.59], [-8.85, 2.57, 30.43], [-12.3, 2.67, 32.26], [-8.24, 5.21, 31.49], [-6.09, 4.81, 30.12]], "largest_force_eV_per_A": 0.041}, "notes_on_the_results": {"warnings": ["HfZrO₄'s bare levels, and so the dipole, are those of its partly filled plane, and may be far from a real surface's. So may the line-up, where the crystals hardly bond.", "Rb₃AuO's bare levels, and so the dipole, are those of its partly filled plane, and may be far from a real surface's. So may the line-up, where the crystals hardly bond.", "The joined cell has rearranged, moving an atom of O in HfZrO₄ by 2.0 Å and an atom of O in Rb₃AuO by 3.1 Å, and another search could end elsewhere.", "The crystals have begun to react or mix, and the values include that. These atoms have lost at least half of their shortest bonds to their own crystal, and are bonded to the other: 1 Rb of Rb₃AuO (from O to O) and 1 O of Rb₃AuO (from Rb to Zr)."]}, "run_times": ["structure search with the learned potential PET-MAD and D3 (204 atoms): 497 s on 16 vCPUs (AMD EPYC).", "r²SCAN+rVV10 potentials and edges of a bulk crystal in our DFT code, 2 runs (5 to 12 atoms): 6 to 10 s each on 16 vCPUs (AMD EPYC, Intel Xeon).", "HSE06 band edges of a bulk crystal in our DFT code, 2 runs (5 to 12 atoms): 9 s each on 16 vCPUs (AMD EPYC).", "r²SCAN+rVV10 relaxation of a slab in our DFT code, 4 runs (144 to 204 atoms): 199 to 4,411 s each on 16 vCPUs (AMD EPYC, Intel Xeon).", "r²SCAN+rVV10 single point of a slab in our DFT code, 4 runs (144 to 204 atoms): 113 to 493 s each on 16 vCPUs (AMD EPYC).", "r²SCAN+rVV10 relaxation of a slab in our DFT code (60 atoms): 177 s on 16 vCPUs (AMD EPYC).", "r²SCAN+rVV10 single point of a slab in our DFT code (60 atoms): 139 s on 16 vCPUs (AMD EPYC)."]}